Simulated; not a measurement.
{"title": "Ar dissolved in IrSi, between its sites and at its vacancies", "series": ["Ar in silicides, at vacancies", "Ar in silicides, between the sites", "Light impurities in IrSi, at Ir vacancies", "Light impurities in IrSi, at Si vacancies", "Light impurities in IrSi, between the sites"], "method": "Plane-wave PAW DFT in VASP 6.6.1, in a neutral periodic cell of the ideal crystal, of fixed size, with no spin–orbit coupling. The supercells have no spin, though PBEsol tested the guest's main structures for a moment. The learned potentials PET-OMat-S 1.0 and PET-MAD-S 1.6 proposed structures and shaped the optimiser's steps, and give none of the values. r²SCAN relaxed them with quicker settings: a coarse 2×2×2 k-mesh, a smearing of 0.2 eV, a cutoff of 400 eV, and softer PAW datasets, some with fewer semicore shells. Those also gave the guest's force constants, by central differences with the host held still. Its final energies are single points at 500 eV, with the recommended or harder datasets, on a 5×5×5 mesh in the coarse mesh's density (Harris's energy), extrapolated from a smearing of 0.1 eV to none. For those each structure was given any symmetry that it had within 0.1 Å, and stretched to those datasets' lattice, which was relaxed at 800 eV. r²SCAN+rVV10, PBEsol and RPBE gave single points at those structures on the coarse mesh, stretched to each one's own lattice (for r²SCAN+rVV10 only to first order, by the pressure), and take r²SCAN's correction for the mesh and its force constants. Each relaxed its own gases and elements.", "search": "Each potential relaxed the guest from starts all over the crystal and within 2.8 Å of each vacancy, and shook the lowest forms. Forms with a neighbour of another element in the vacancy, and the guest at that neighbour's site, were also sought. r²SCAN screened the unlike low ones by single points, and relaxed the likeliest. A lower form can be missed, and the guest meets no other defect or guest. Twenty random cases were searched again, harder and from another seed but with the same potentials. They gave no lower interstitial, and one trap that was 0.04 eV lower. ", "definitions": "A solution energy is that of putting one guest atom in the crystal, in the lowest form found, and is positive where that costs energy. It's static unless it has the zero-point energies, of the guest and the gas alone. At a vacancy the guest may take the empty site or lie beside it, and the removed atom joins its own pure element (face-centred cubic Ir; diamond-cubic Si), so those energies are lower in a crystal that is poor in that element, and the sites are not for one equilibrium. A binding energy is that gained when an interstitial guest meets a vacancy that is already there. A solubility is the guests per host atom in equilibrium with 1 bar of each named gas, for an ideal gas and guests that don't meet. Above about −2 it only says how far the guest's activity must fall for the solution to be dilute, and any compound that the guest forms with the host would cap it. Values at a temperature count the guest's own harmonic vibrations and its equivalent places, but not the host's vibrations, expansion, melting or changes of phase, which can be worth a decade or two. A relaxation volume is the defect's swelling of the crystal at a fixed shape: the rise in the cell's pressure times its volume, over the bulk modulus for an even scaling of the perfect crystal. A free crystal's can differ much where the crystal is anisotropic or its atoms shift under pressure, and a small one even in sign. The strain energy is roughly what the even swelling would release, and hasn't been taken off.", "known_errors": "We found no sound measurement for this sort of guest and host, so these values are unchecked. In tests, a still finer mesh moved solution and binding energies by up to 0.07 eV (6%) in eight cases, harder datasets at 600 eV by up to 0.04 eV (1%) in six, and a self-consistent density moved five solution energies by up to 0.03 eV (1%). Seventeen metals' vacancies were within 3% of a second program's. The fine mesh's own correction can be 0.6 eV (20 to 60%), so the other methods, which borrow it, aren't wholly independent. The cell's size wasn't tested. Relaxation volumes come from the coarse mesh, and were up to 12% off for five interstitials, and probably about 20% for copper's vacancy, though one doubtful test gave 50%.", "doubts": ["Some of these results are doubtful; see the notes after them."], "host": {"name": "IrSi", "structure": "MnP type", "space_group": "Pnma (62)", "r²SCAN lattice constants, Å": [5.548, 3.262, 6.273], "r²SCAN bulk modulus, under a uniform stretch with no relaxation, GPa": 263, "supercell": "96 sites, about 12 Å or more from their images", "formation energy, eV per atom": {"r²SCAN": -0.74, "r²SCAN+rVV10": -0.74, "PBEsol": -0.74, "RPBE": -0.68}, "r²SCAN mean Bader charges, e": {"Ir": -1.24, "Si": 1.24}}, "forms": {"as an interstitial": {"solution energy, eV": {"from Ar gas": {"static": {"r²SCAN": 8.05, "r²SCAN+rVV10": 8.08, "PBEsol": 8.02, "RPBE": 8.05}, "with zero-point energies": {"r²SCAN": 8.09, "r²SCAN+rVV10": 8.12, "PBEsol": 8.07, "RPBE": 8.09}}}, "agreement": "r²SCAN, r²SCAN+rVV10, PBEsol and RPBE put the static solution energy from Ar gas from 8.02 to 8.08 eV, a spread of 1% of r²SCAN's value.", "log₁₀ of the solubility in this form": {"under Ar": {"100 °C": {"r²SCAN": -116.1, "r²SCAN+rVV10": -116.5, "PBEsol": -115.8, "RPBE": -116.1}, "400 °C": {"r²SCAN": -67.5, "r²SCAN+rVV10": -67.7, "PBEsol": -67.3, "RPBE": -67.5}, "800 °C": {"r²SCAN": -44.9, "r²SCAN+rVV10": -45.0, "PBEsol": -44.8, "RPBE": -44.9}}}, "r²SCAN's lowest form": {"form": "The guest lies 1.04 Å from the nearest site, which is one of Ir. Sites with no atom of their own within 0.7 Å: Ir (1.0 Å from the guest), Si (1.4 Å from the guest). An atom of Si (2.7 Å from the guest) lies off the sites, or shares one. An atom of Ir (3.1 Å from the guest) lies off the sites, or shares one.", "guest's nearest atoms' distances, Å": {"Ir": [2.48, 2.89, 2.89, 3.07], "Si": [2.73, 3.03, 3.03, 3.07, 3.07]}, "guest's Bader charge, e": -0.07, "guest's Bader volume, Å³": 16.0, "quanta of the guest's vibrations, meV": [23, 25, 35], "relaxation volume, Å³": 30.3, "strain energy of the fixed cell, eV": 0.55, "atoms around the guest (x y z from it, Å)": "Ir 2.15 0.00 -1.24; Si 0.87 0.00 2.59; Ir -0.78 1.84 2.09; Ir -0.78 -1.84 2.09; Si 0.13 -2.08 -2.20; Si 0.13 2.08 -2.20; Ir 0.23 0.00 -3.06; Si -2.57 1.66 0.28; Si -2.57 -1.66 0.28; Si 2.95 1.61 0.29; Si 2.95 -1.61 0.29"}}, "at the Ir vacancy": {"lone vacancy's formation energy, eV": {"r²SCAN": 1.85, "r²SCAN+rVV10": 1.92, "PBEsol": 1.81, "RPBE": 1.68}, "solution energy, with the making of the vacancy, eV": {"from Ar gas": {"static": {"r²SCAN": 7.74, "r²SCAN+rVV10": 7.67, "PBEsol": 7.36, "RPBE": 7.71}, "with zero-point energies": {"r²SCAN": 7.79, "r²SCAN+rVV10": 7.72, "PBEsol": 7.4, "RPBE": 7.76}}}, "binding energy, eV": {"static": {"r²SCAN": 2.16, "r²SCAN+rVV10": 2.32, "PBEsol": 2.48, "RPBE": 2.03}, "with zero-point energies": {"r²SCAN": 2.16, "r²SCAN+rVV10": 2.32, "PBEsol": 2.47, "RPBE": 2.02}}, "agreement": "r²SCAN, r²SCAN+rVV10, PBEsol and RPBE put the static binding energy from 2.03 to 2.48 eV, a spread of 21% of r²SCAN's value.", "log₁₀ of the vacancies per host atom that would trap half of the guests": {"100 °C": {"r²SCAN": -29.4, "r²SCAN+rVV10": -31.6, "PBEsol": -33.6, "RPBE": -27.5}, "400 °C": {"r²SCAN": -16.4, "r²SCAN+rVV10": -17.6, "PBEsol": -18.7, "RPBE": -15.3}, "800 °C": {"r²SCAN": -10.3, "r²SCAN+rVV10": -11.1, "PBEsol": -11.8, "RPBE": -9.7}}, "in r²SCAN": {"form": "The guest lies 1.03 Å from the nearest site, which is one of Ir. Sites with no atom of their own within 0.7 Å: Ir (1.0 Å from the guest), Si (1.5 Å from the guest). An atom of Si (2.8 Å from the guest) lies off the sites, or shares one.", "guest's nearest atoms' distances, Å": {"Ir": [2.29], "Si": [2.6, 2.6, 2.84, 2.85, 2.85]}, "guest's Bader charge, e": -0.11, "guest's Bader volume, Å³": 15.6, "quanta of the guest's vibrations, meV": [24, 26, 44], "relaxation volume, Å³": 12.4, "strain energy of the fixed cell, eV": 0.09, "atoms around the guest (x y z from it, Å)": "Ir 2.22 0.00 -0.56; Si -1.78 1.78 0.63; Si -1.78 -1.78 0.63; Si 0.44 0.00 2.80; Si 1.23 1.75 -1.88; Si 1.23 -1.75 -1.88; Ir -3.27 0.00 -0.18; Si -2.27 0.00 -2.41; Ir -0.63 -3.29 -0.88; Ir -0.63 3.29 -0.88"}}, "at the Si vacancy": {"lone vacancy's formation energy, eV": {"r²SCAN": 3.52, "r²SCAN+rVV10": 3.64, "PBEsol": 3.63, "RPBE": 3.22}, "solution energy, with the making of the vacancy, eV": {"from Ar gas": {"static": {"r²SCAN": 8.25, "r²SCAN+rVV10": 8.23, "PBEsol": 8.21, "RPBE": 8.33}, "with zero-point energies": {"r²SCAN": 8.29, "r²SCAN+rVV10": 8.26, "PBEsol": 8.25, "RPBE": 8.37}}}, "binding energy, eV": {"static": {"r²SCAN": 3.31, "r²SCAN+rVV10": 3.5, "PBEsol": 3.45, "RPBE": 2.94}, "with zero-point energies": {"r²SCAN": 3.31, "r²SCAN+rVV10": 3.5, "PBEsol": 3.45, "RPBE": 2.94}}, "agreement": "r²SCAN, r²SCAN+rVV10, PBEsol and RPBE put the static binding energy from 2.94 to 3.50 eV, a spread of 17% of r²SCAN's value.", "log₁₀ of the vacancies per host atom that would trap half of the guests": {"100 °C": {"r²SCAN": -45.1, "r²SCAN+rVV10": -47.6, "PBEsol": -46.9, "RPBE": -40.1}, "400 °C": {"r²SCAN": -25.2, "r²SCAN+rVV10": -26.5, "PBEsol": -26.2, "RPBE": -22.4}, "800 °C": {"r²SCAN": -15.9, "r²SCAN+rVV10": -16.8, "PBEsol": -16.6, "RPBE": -14.2}}, "in r²SCAN": {"form": "The guest is on a site of Si, 0.29 Å from its centre.", "guest's nearest atoms' distances, Å": {"Ir": [2.52, 2.63, 2.63, 2.8, 2.81, 2.81], "Si": [2.98, 2.98]}, "guest's Bader charge, e": -0.07, "guest's Bader volume, Å³": 14.6, "quanta of the guest's vibrations, meV": [24, 27, 27], "relaxation volume, Å³": 11.4, "strain energy of the fixed cell, eV": 0.08, "atoms around the guest (x y z from it, Å)": "Ir 1.53 0.00 -2.00; Ir 1.50 -1.91 1.00; Ir 1.50 1.91 1.00; Ir -1.36 0.00 -2.45; Ir -1.40 1.87 1.56; Ir -1.40 -1.87 1.56; Si -2.37 -1.61 -0.81; Si -2.37 1.61 -0.81; Si -0.28 -3.28 -0.04; Si -0.28 3.28 -0.04; Si 2.41 0.00 2.26"}}}, "notes_on_the_results": {"doubts": ["The fixed cell holds 0.55 eV of strain with the lowest interstitial, and in a larger one its energy would probably be lower by half of that or more."]}, "run_times": ["a perfect crystal, relaxed in r²SCAN in VASP, 4 runs (1 to 8 atoms): 74 to 867 s each on 32 vCPUs (AMD EPYC, Intel Xeon).", "a perfect crystal, relaxed in PBEsol in VASP, 3 runs (1 to 8 atoms): 35 to 683 s each on 32 vCPUs (AMD EPYC).", "a perfect crystal, relaxed in RPBE in VASP, 3 runs (1 to 8 atoms): 33 to 605 s each on 32 vCPUs (AMD EPYC, Intel Xeon).", "a perfect crystal, relaxed in r²SCAN+rVV10 in VASP, 3 runs (1 to 8 atoms): 77 to 1,125 s each on 32 vCPUs (AMD EPYC).", "a reference gas, relaxed in r²SCAN in VASP, with its vibrations (1 atoms): 55 s on 16 vCPUs (AMD EPYC).", "a reference gas, relaxed in PBEsol in VASP, with its vibrations (1 atoms): 25 s on 16 vCPUs (Intel Xeon).", "a reference gas, relaxed in RPBE in VASP, with its vibrations (1 atoms): 31 s on 16 vCPUs (AMD EPYC).", "a reference gas, relaxed in r²SCAN+rVV10 in VASP, with its vibrations (1 atoms): 80 s on 16 vCPUs (Intel Xeon).", "single points in r²SCAN and r²SCAN+rVV10 in VASP, with Bader charges by critic2, and r²SCAN's levels on the fine mesh, 9 runs (95 to 97 atoms): 1,524 to 5,911 s each on 32 vCPUs (AMD EPYC, Intel Xeon).", "a PBEsol single point in VASP, on the coarse mesh, 9 runs (95 to 97 atoms): 365 to 537 s each on 16 vCPUs (AMD EPYC, Intel Xeon).", "a RPBE single point in VASP, on the coarse mesh, 9 runs (95 to 97 atoms): 328 to 628 s each on 16 vCPUs (AMD EPYC, Intel Xeon).", "a search for forms and paths with the learned potential PET-OMat-S 1.0, which only proposes structures (97 atoms): 824 s on 8 vCPUs (AMD EPYC).", "a search for forms and paths with the learned potential PET-MAD-S 1.6, which only proposes structures (97 atoms): 1,290 s on 8 vCPUs (AMD EPYC).", "the choice of the next runs, with any further paths from the learned potential PET-OMat-S 1.0, 12 runs: 2 to 163 s each on 4 vCPUs (AMD EPYC, Intel Xeon).", "a r²SCAN single point in VASP, to screen a proposed structure, 106 runs (95 to 97 atoms): 351 to 1,690 s each on 16 vCPUs (AMD EPYC, Intel Xeon).", "a r²SCAN relaxation in VASP, with the guest's force constants, 5 runs (96 to 97 atoms): 1,271 to 2,164 s each on 32 vCPUs (AMD EPYC, Intel Xeon).", "a r²SCAN search for a saddle in VASP, with the guest's force constants and a descent to its ends, 5 runs (97 atoms): 3,552 to 8,421 s each on 32 vCPUs (AMD EPYC, Intel Xeon).", "PBEsol single points in VASP, with and without spin, 4 runs (96 to 97 atoms): 1,140 to 1,795 s each on 16 vCPUs (AMD EPYC).", "a search for single sites' forms with the learned potential PET-MAD-S 1.6, which only proposes structures, 2 runs (95 atoms): 668 to 902 s each on 4 vCPUs (AMD EPYC).", "a search for single sites' forms with the learned potential PET-OMat-S 1.0, which only proposes structures, 2 runs (95 atoms): 677 to 725 s each on 4 vCPUs (AMD EPYC).", "a r²SCAN relaxation in VASP, 2 runs (95 atoms): 833 to 887 s each on 32 vCPUs (AMD EPYC, Intel Xeon).", "a search for the guest's forms at a vacancy with the learned potential PET-OMat-S 1.0, which only proposes structures, 4 runs (96 atoms): 103 to 201 s each on 8 vCPUs (Intel Xeon).", "a search for the guest's forms at a vacancy with the learned potential PET-MAD-S 1.6, which only proposes structures, 2 runs (96 atoms): 129 to 191 s each on 8 vCPUs (Intel Xeon)."]}